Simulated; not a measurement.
{"series": "Wet etching by H₂F₃⁻, with 3 further water molecules: Si–N(SiH₃)₂, with NH₂ or OH on the centre", "what_changes": "the number of OH groups on the centre", "about": "These values are gathered from the members' own records, and the series may have further members that aren't given here. A pair of members is compared in the methods that have both. The methods disagree on it if two put it in opposite orders, each by more than any stated margin, and it's otherwise too close to tell if one is within that margin. Signs are counted likewise. A percentage is null where the mean size is within the margin. Agreement between methods doesn't show that they're right.", "quantities": [{"quantity": "the free-energy barrier at 25 °C, in kJ/mol, as the largest rise from the separate reactants, their complex or an intermediate", "methods_and_checks": ["Each cluster is a free molecule, whose name gives the bond that breaks after a dash, or as atoms 1 and 2 of its SMILES, and one step's rate isn't a film's etch rate. The functionals' values are def2-TZVPD single points by PySCF 2.15.1, in SMD water unless another continuum is named, on B3LYP-D4's structures, which a learned potential proposed, and with B3LYP-D4's vibrations. Any CCSD(T) is Psi4 1.11's DLPNO, with MP2's correction to the basis limit and ωB97M-V's solvation. The separate reactants are the cluster alone, and the etchant with its waters, each at 1 mol/L but for water, which is pure. Every method's barrier is along the path whose top is the lowest found by ωB97M-V, though it may start from a minimum beside that path, and every method's highest free energy is on that same path, which needn't be the lowest by the other methods. These calculations missed their check against measurements. ωB97M-V's barriers are 13 kJ/mol (17%) off on average for molecules in water, and order 49 of 53 clearly different pairs rightly, but its differences are about as far off as the measured ones are large. Against films' etch rates it's 27 kJ/mol (30%) off for Si, Ge and their compounds, and 44 (54%) too low for metals' oxides. It orders only 24 of 35 clear pairs of films rightly, and wrongly makes nitride faster than silica in dilute HF, and Ge slower than Si in H₂O₂."]}, {"quantity": "the path's highest free energy above the separate reactants at 25 °C, in kJ/mol", "methods_and_checks": ["Each cluster is a free molecule, whose name gives the bond that breaks after a dash, or as atoms 1 and 2 of its SMILES, and one step's rate isn't a film's etch rate. The functionals' values are def2-TZVPD single points by PySCF 2.15.1, in SMD water unless another continuum is named, on B3LYP-D4's structures, which a learned potential proposed, and with B3LYP-D4's vibrations. Any CCSD(T) is Psi4 1.11's DLPNO, with MP2's correction to the basis limit and ωB97M-V's solvation. The separate reactants are the cluster alone, and the etchant with its waters, each at 1 mol/L but for water, which is pure. Every method's barrier is along the path whose top is the lowest found by ωB97M-V, though it may start from a minimum beside that path, and every method's highest free energy is on that same path, which needn't be the lowest by the other methods. These calculations missed their check against measurements. ωB97M-V's barriers are 13 kJ/mol (17%) off on average for molecules in water, and order 49 of 53 clearly different pairs rightly, but its differences are about as far off as the measured ones are large. Against films' etch rates it's 27 kJ/mol (30%) off for Si, Ge and their compounds, and 44 (54%) too low for metals' oxides. It orders only 24 of 35 clear pairs of films rightly, and wrongly makes nitride faster than silica in dilute HF, and Ge slower than Si in H₂O₂."], "members": [{"member": "Si(NH₂)₃–N(SiH₃)₂", "ωB97M-V": 19.2, "PBE0-D3(BJ)": 27.6, "r²SCAN-D4": 16.9, "LC-ωPBE-D3(BJ)": 23.0, "ωB97M-V in C-PCM": 40.3}, {"member": "Si(NH₂)₂(OH)–N(SiH₃)₂", "ωB97M-V": 31.5, "PBE0-D3(BJ)": 35.0, "r²SCAN-D4": 22.8, "LC-ωPBE-D3(BJ)": 35.6, "ωB97M-V in C-PCM": 45.9}, {"member": "Si(NH₂)(OH)₂–N(SiH₃)₂", "ωB97M-V": 16.0, "PBE0-D3(BJ)": 23.8, "r²SCAN-D4": 12.4, "LC-ωPBE-D3(BJ)": 22.2, "ωB97M-V in C-PCM": 27.2}, {"member": "Si(OH)₃–N(SiH₃)₂", "ωB97M-V": 50.2, "PBE0-D3(BJ)": 58.9, "r²SCAN-D4": 47.6, "LC-ωPBE-D3(BJ)": 59.3, "ωB97M-V in C-PCM": 62.0}], "agreement": {"margin": 4.0, "all methods": {"on_each_member's_sign": {"agree": 4, "disagree": 0}, "on_each_pair's_order": {"agree": 5, "disagree": 0, "too_close_to_tell": 1}}, "PBE0-D3(BJ) against ωB97M-V": {"on_each_member's_sign": {"agree": 4, "disagree": 0}, "on_each_pair's_order": {"agree": 5, "disagree": 0, "too_close_to_tell": 1}, "mean_difference": 7.1, "mean_absolute_difference_as_percent_of_the_mean_size": 24.3, "mean_absolute_difference_in_changes_between_members_as_percent_of_their_mean_size": 14.1}, "r²SCAN-D4 against ωB97M-V": {"on_each_member's_sign": {"agree": 4, "disagree": 0}, "on_each_pair's_order": {"agree": 5, "disagree": 0, "too_close_to_tell": 1}, "mean_difference": -4.3, "mean_absolute_difference_as_percent_of_the_mean_size": 14.7, "mean_absolute_difference_in_changes_between_members_as_percent_of_their_mean_size": 17.6}, "LC-ωPBE-D3(BJ) against ωB97M-V": {"on_each_member's_sign": {"agree": 4, "disagree": 0}, "on_each_pair's_order": {"agree": 5, "disagree": 0, "too_close_to_tell": 1}, "mean_difference": 5.8, "mean_absolute_difference_as_percent_of_the_mean_size": 19.8, "mean_absolute_difference_in_changes_between_members_as_percent_of_their_mean_size": 15.7}, "ωB97M-V in C-PCM against ωB97M-V": {"on_each_member's_sign": {"agree": 4, "disagree": 0}, "on_each_pair's_order": {"agree": 5, "disagree": 0, "too_close_to_tell": 1}, "mean_difference": 14.6, "mean_absolute_difference_as_percent_of_the_mean_size": 50.0, "mean_absolute_difference_in_changes_between_members_as_percent_of_their_mean_size": 28.1}}}]}